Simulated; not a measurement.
{"formula": "RbRaAsS4", "space_group": "P2_1/m", "property": "Bader charges", "method": {"name": "r²SCAN+rVV10, with Bader's analysis of the density", "program": "our DFT code", "known_error": "In our tests on over 100 crystals, our DFT code's and VASP's mean charges of an element differed by 0.01 e in the median, and by about 0.3 e at most, in perchlorates, where our DFT code's match a calculation with all the electrons."}, "notes": ["Sites are numbered by element in the order of the structure's list, and are given only where an element's atoms differ by 0.05 e or more.", "A Bader charge is not an oxidation state: in a salt it's usually smaller, and in an alloy it also counts how the atoms share the space.", "Our own script averages the atoms' charges, and gives any maximum of the density on a bond between two like atoms of a non-metal or metalloid to those atoms.", "The values leave out spin–orbit coupling.", "The remaining notes are on the crystal's structure and ground state.", "Nearly all the compounds of Ra from which the hull is built are copies of like elements' compounds, so a missing competing phase is likelier than usual.", "The gap in r²SCAN+rVV10 is typically 20 to 30% too narrow, by our tests."], "structure": {"cell": {"a": 6.85, "b": 6.9, "c": 9.375, "beta": 107.66}, "sites": [["Rb", "2e", 0.193, 0.25, 0.4222], ["Ra", "2e", 0.279, 0.25, 0.9633], ["As", "2e", 0.6807, 0.25, 0.7802], ["S", "2e", 0.827, 0.25, 0.0255], ["S", "2e", 0.9008, 0.25, 0.6582], ["S", "4f", 0.486, 0.5027, 0.7308]], "relaxed_in": "r²SCAN+rVV10", "starting_structure": "a guess, made by putting other elements into another crystal's structure, with its cell estimated from like compounds, by learned potentials and a fit to DFT's volumes"}, "values": {"mean_charges_e": {"Rb": 0.85, "Ra": 1.55, "As": 1.18, "S": -0.89}, "charges_of_unlike_sites_e": {"S1": -0.96, "S2": -0.88, "S3": -0.87}, "mean_basin_volumes_Å3": {"Rb": 29.2, "Ra": 30.3, "As": 14.0, "S": 34.2}}, "ground_state": {"method": "r²SCAN+rVV10", "program": "our DFT code", "energy_above_hull_meV_per_atom": 0, "magnetic_order": "none"}, "run_times": {"this_property": ["Our DFT code, r²SCAN+rVV10 single point with Bader charges (14 atoms, 96 k-points): 15 s on 16 vCPUs (AMD EPYC)."]}}